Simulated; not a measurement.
{"material": "I4/mcm CoSn₂(110) on R3m InSe(0001)", "family": "metals on semiconductors and insulators", "design": {"substrate": "InSe R3m", "film": "CoSn2", "fit": 1}, "method": "One abrupt interface between two stoichiometric slabs in vacuum, at 0 K, with the film strained to the substrate. Each crystal was relaxed beforehand in r²SCAN+rVV10 in VASP. The learned potential PET-MAD ranked its faces and endings, and with D3 chose the arrangement, and but for a ferromagnet set the film's thinning and inner displacements and each slab's far face, which DFT holds as they are. r²SCAN+rVV10 in our DFT code (PAW, 480 eV, dipole correction) relaxed up to 6 Å on each side of the interface, and the same atoms of each slab alone, for up to three pairs of endings. The values are those of the pair with the highest work of separation less what its two cuts cost in the potential. Band edges are those of the unstrained bulk crystals in HSE06, plus any spin–orbit shift from r²SCAN in VASP, lined up by the atoms' potentials in each slab's middle, and followed to the interface along any field there.", "check_against_measurements": {"summary": "The barriers were compared with published measurements on 249 pairs, whatever face was measured and with a pair's two barriers related by its measured gap, and were 0.45 eV off for electrons and 0.53 for holes (root mean square), with the largest misses on wide gaps. Their differences between two substrates under one metal beat predicting none, though for electrons only narrowly without the gaps of over 5 eV, but those between two metals on one substrate didn't: they were 0.44 eV off against 0.38, though 70% of those measured at 0.2 eV or more had the right sign. The works were compared with those of 62 pairs, mostly from liquid drops on ceramics or glass and then raised by 28% (the median by which the solid metals' calculated surface energies exceed their liquids' measured surface tensions), and were 0.76 J/m² too high on average, most of all on nitrides, SiC and diamond, and their differences were worse than predicting none (1.04 against 0.54 J/m²). The dipole is unchecked. Where two metals' barriers were calculated to differ by 0.65 eV or more, the measured difference was typically a third of that, so a ranking of metals is the calculation's, and may not hold in real contacts. The 25 electron barriers that were calculated at 0.6 eV or less, with 1.5 eV or more for holes, were 0.5 eV too low on average. About a fifth of the library was added after this comparison: most of its magnets, ordered alloys and semimetals, every crystal of over 24 atoms, and those with Pr, Nd or a noble gas. Eleven electron barriers with those metals, seven of them Cr's, were then 0.77 eV off, or 0.43 without Cr on BN, which was 2.2 eV too low. Three more were stopped unfinished.", "properties": {"electron barrier": {"bar": "missed, with an error in a change of substrate of 0.63 eV, against a bar of 0.40 and 1.31 for predicting no change", "least_change_taken_as_resolved": "0.65 eV"}, "hole barrier": {"bar": "missed, with an error in a change of substrate of 0.80 eV, against a bar of 0.40 and 1.71 for predicting no change", "least_change_taken_as_resolved": "0.8 eV"}}, "failed": {"a barrier's change between two metals on one substrate": "an error of 0.44 eV, against a bar of 0.40 and 0.38 for predicting no change", "work of separation": "an error in a change of 1.04 J/m², against a bar of 0.45 and 0.54 for predicting no change"}}, "known_limit": "Against measurements of liquid metals on crystals with a gap, this method's works of separation did worse than predicting no change. They are those of ideal, clean faces, and can be many times the measured ones, above all on diamond, SiC and nitrides. Where a line on other endings gives only their values, their warnings weren't printed. Such an ending may have a field, charge in its bands, next to no gap or rearranged atoms, as about half of those in a test of junctions did. Our DFT code often warns that a k-mesh, which is shifted off Γ, lacks the crystal's symmetry. For 107 bulk crystals with that warning, the HSE06 gaps were within 0.1 eV of VASP's. Its effect on the slabs is untested.", "warnings": ["Nothing tests whether the two crystals would react, or whether this interface could be grown. Other faces, endings or oxygen contents can give very different values."], "caution": "Some of these results are doubtful; see the notes after them.", "substrate": {"formula": "InSe", "space_group": "R3m", "lattice_lengths_A": [4.022, 4.022, 25.297], "face": "(0001)", "cells_in_the_ending": 1, "outer_planes_before_relaxing": "Se, In at 1.3 Å", "hse06_gap_eV": 1.12, "spin_orbit_coupling_included": true, "bare_ionisation_energy_eV": 5.68, "bare_electron_affinity_eV": 4.55}, "film": {"formula": "CoSn2", "space_group": "I4/mcm", "lattice_lengths_A": [6.29, 6.29, 5.416], "face": "(110)", "cells_in_the_ending": 1, "outer_planes_before_relaxing": "Sn, Sn at 1.5 Å, Co₂ at 2.2 Å, Sn at 3.0 Å", "bare_work_function_eV": 4.55}, "fit": "4 cells of CoSn₂(110) on 7 of InSe(0001), with [001] along [41-50], in 98.1 Å² and 156 atoms; the film is strained by +3.6% and −1.8% in the plane and −0.2% along its normal", "values": {"electron_barrier_eV": -0.01, "hole_barrier_eV": 1.13, "work_of_separation_J_per_m2": 0.27, "shortest_distance_across_A": 3.38, "interface_dipole_eV": 0.0}, "standard_errors": {"work_of_separation_J_per_m2": 0.02, "electron_barrier_eV": 0.21, "hole_barrier_eV": 0.21, "interface_dipole_eV": 0.02, "shortest_distance_across_A": 0.15}, "definitions": {"electron_barrier_eV": "The substrate's conduction edge less the Fermi level.", "hole_barrier_eV": "The Fermi level less the substrate's valence edge.", "work_of_separation_J_per_m2": "The energy to part the interface into two relaxed slabs, with the film still strained.", "shortest_distance_across_A": "The shortest distance between an atom of the substrate and one of the film.", "interface_dipole_eV": "How far joining raises the film's levels against the substrate's, from where a common vacuum level puts them.", "standard_errors": "Rough allowances for tied endings, a field in a slab or charge in r²SCAN's bands. They aren't statistical, and leave out the method's own error."}, "search": ["the learned potential PET-MAD, with D3's dispersion, relaxed 32 placings of 3 pairs of endings, and has a work of separation of 0.25 J/m² for this one", "InSe ends, before relaxing and in one cell of its face, in Se, In at 1.3 Å", "CoSn₂ ends, before relaxing and in one cell of its face, in Sn, Sn at 1.5 Å, Co₂ at 2.2 Å, Sn at 3.0 Å"], "other_endings": ["in the same DFT with CoSn₂ ending in Sn, Co₂ at 0.7 Å, Sn at 1.5 Å, Sn₂ at 3.0 Å, which ranks 0.06 J/m² behind: electron barrier −0.11 eV, hole barrier 1.23 eV, dipole +0.05 eV and work of separation 0.30 J/m²", "in the same DFT with CoSn₂ ending in Sn₂, Sn at 1.5 Å, Co₂ at 2.2 Å, Sn at 3.0 Å, which ranks 0.06 J/m² behind: electron barrier 0.07 eV, hole barrier 1.05 eV, dipole −0.11 eV and work of separation 0.28 J/m²", "another pair of endings ties with the first, in this ranking or in the potential's alone, so its values could have come first"], "bonding": "shortest distance across 3.38 Å (Sn–Se, the film's atom first); contacts within 1.17 times their covalent radii and 0.7 Å of both atoms' shortest: none", "structure": {"cell_A": [[-2.011, 10.449, 0.0], [-8.044, -6.966, 0.0], [0.0, 0.0, 51.2]], "symbols": "Se In In Se Se In In Se Se In In Se Se In In Se Se In In Se Se In In Se Se In In Se Se In In Se Se In In Se Se In In Se Se In In Se Se In In Se Se In In Se Se In In Se Se In In Se Se In In Se Se In In Se Se In In Se Se In In Se Se In In Se Se In In Se Sn Sn Co Co Sn Sn Sn Sn Co Co Sn Sn Sn Sn Co Co Sn Sn Sn Sn Co Co Sn Sn Sn Sn Co Co Sn Sn Sn Sn Co Co Sn Sn Sn Sn Co Co Sn Sn Sn Sn Co Co Sn Sn Sn Sn Co Co Sn Sn Sn Sn Co Co Sn Sn Sn Sn Co Co Sn Sn Sn Sn Co Co Sn Sn", "substrate_atoms": 84, "positions_from_the_learned_potential_A": [[-4.02, 0.01, 6.62], [-6.03, -1.15, 7.89], [-6.03, -1.16, 10.69], [-4.02, 6.97, 11.96], [-6.03, -1.16, 15.06], [-4.02, -2.32, 16.33], [-4.02, -2.32, 19.12], [-6.03, -1.16, 20.39], [-4.02, -2.32, 23.49], [-6.04, -3.48, 24.75], [-8.02, -0.02, 27.56], [-4.01, -2.35, 28.83], [-6.03, 3.49, 6.62], [-8.04, 2.33, 7.89], [-8.04, 2.32, 10.69], [-4.02, 0.0, 11.96], [-8.04, 2.32, 15.06], [-6.03, 1.16, 16.33], [-6.03, 1.16, 19.12], [-8.04, 2.32, 20.39], [-6.03, 1.16, 23.49], [-8.04, 0.0, 24.76], [-0.02, 0.01, 27.54], [-6.03, 1.15, 28.9], [-2.01, 3.49, 6.62], [-4.02, 2.33, 7.89], [-4.02, 2.32, 10.69], [-0.0, 0.0, 11.96], [-4.02, 2.32, 15.06], [-2.01, 1.16, 16.33], [-2.01, 1.16, 19.12], [-4.02, 2.32, 20.39], [-2.01, 1.16, 23.49], [-4.02, 0.0, 24.77], [-6.03, 3.44, 27.54], [-2.0, 1.15, 28.92], [-4.02, 6.97, 6.62], [-6.03, 5.81, 7.89], [-6.03, 5.81, 10.69], [-2.01, 3.48, 11.96], [-6.03, 5.81, 15.06], [-4.02, 4.64, 16.33], [-4.02, 4.64, 19.12], [-6.03, 5.81, 20.39], [-4.02, 4.64, 23.49], [-6.03, 3.48, 24.75], [-6.05, -3.47, 27.55], [-4.01, 4.61, 28.81], [-6.03, -3.48, 6.62], [-8.04, -4.64, 7.89], [-8.04, -4.64, 10.69], [-6.03, 3.48, 11.96], [-8.04, -4.64, 15.06], [-8.04, 4.64, 16.33], [-8.04, 4.64, 19.12], [-8.04, -4.64, 20.39], [-8.04, 4.64, 23.49], [-0.0, 0.0, 24.75], [-1.99, 3.45, 27.56], [-8.05, 4.65, 28.81], [-8.04, 0.01, 6.62], [-2.01, 5.81, 7.89], [-2.01, 5.81, 10.69], [-6.03, -3.48, 11.96], [-2.01, 5.81, 15.06], [-8.04, -2.32, 16.33], [-8.04, -2.32, 19.12], [-2.01, 5.81, 20.39], [-8.04, -2.32, 23.49], [-2.01, 3.48, 24.76], [-4.01, 6.94, 27.53], [-8.06, -2.32, 28.88], [-8.04, -6.96, 6.62], [-2.01, -1.15, 7.89], [-2.01, -1.16, 10.69], [-8.04, 0.0, 11.96], [-2.01, -1.16, 15.06], [-2.01, 8.13, 16.33], [-2.01, 8.13, 19.12], [-2.01, -1.16, 20.39], [-2.01, 8.13, 23.49], [-4.02, 6.97, 24.74], [-4.02, -0.01, 27.59], [-2.0, 8.14, 28.81], [-2.4, 1.64, 44.58], [-5.19, 1.1, 43.87], [-2.35, 2.99, 42.35], [-1.85, 0.4, 42.35], [-7.86, -4.83, 42.12], [-5.83, 0.97, 40.31], [-2.92, 1.54, 40.33], [-7.89, -4.84, 38.89], [-1.86, 0.39, 38.15], [-2.36, 3.0, 38.15], [-4.37, 1.25, 37.41], [-1.33, 1.84, 35.97], [-6.41, -4.54, 35.95], [-4.47, 1.25, 34.1], [-2.41, 2.98, 33.91], [-1.93, 0.36, 33.93], [-6.24, -4.47, 31.92], [-1.01, 1.86, 32.2], [-7.43, 3.38, 44.58], [-2.17, 9.81, 43.87], [-7.38, 4.73, 42.35], [-6.88, 2.14, 42.35], [-4.84, 3.88, 42.12], [-2.82, 9.68, 40.31], [-7.95, 3.28, 40.33], [-4.87, 3.87, 38.89], [-6.89, 2.13, 38.15], [-7.39, 4.74, 38.15], [-9.4, 3.0, 37.41], [-6.33, 3.55, 35.95], [-3.41, 4.15, 35.97], [-9.46, 3.18, 34.23], [-7.34, 4.73, 33.93], [-7.05, 2.04, 33.97], [-4.0, 4.11, 32.39], [-6.7, 3.28, 31.84], [-3.41, 6.86, 44.58], [-6.19, 6.33, 43.87], [-3.36, 8.21, 42.35], [-2.86, 5.62, 42.35], [-8.86, 0.39, 42.12], [-6.84, 6.2, 40.31], [-3.92, 6.76, 40.33], [-8.9, 0.38, 38.89], [-2.86, 5.61, 38.15], [-3.37, 8.22, 38.15], [-5.38, 6.48, 37.41], [-2.31, 7.07, 36.03], [-7.44, 0.66, 36.07], [-5.33, 6.46, 34.28], [-3.25, 8.21, 33.96], [-2.74, 5.66, 33.96], [-8.79, 0.4, 32.99], [-3.22, 6.94, 31.6], [-6.42, -1.85, 44.58], [-1.16, 4.59, 43.87], [-6.38, -0.5, 42.35], [-5.88, -3.08, 42.35], [-3.84, -1.35, 42.12], [-1.81, 4.46, 40.31], [-6.94, -1.95, 40.33], [-3.87, -1.36, 38.89], [-5.88, -3.1, 38.15], [-6.38, -0.49, 38.15], [-8.39, -2.23, 37.41], [-5.34, -1.58, 35.96], [-2.4, -1.09, 35.99], [-8.36, -2.44, 34.21], [-6.57, -0.48, 33.95], [-5.78, -3.03, 33.95], [-3.1, -1.3, 32.49], [-5.89, -1.48, 31.72]], "relaxed_positions_A": [[-4.02, 0.01, 6.62], [-6.03, -1.15, 7.89], [-6.03, -1.16, 10.69], [-4.02, 6.97, 11.96], [-6.03, -1.16, 15.06], [-4.02, -2.32, 16.33], [-4.02, -2.32, 19.12], [-6.03, -1.16, 20.39], [-4.02, -2.32, 23.49], [-6.04, -3.48, 24.75], [-8.01, -0.02, 27.56], [-4.0, -2.36, 28.81], [-6.03, 3.49, 6.62], [-8.04, 2.33, 7.89], [-8.04, 2.32, 10.69], [-4.02, 0.0, 11.96], [-8.04, 2.32, 15.06], [-6.03, 1.16, 16.33], [-6.03, 1.16, 19.12], [-8.04, 2.32, 20.39], [-6.03, 1.16, 23.49], [-8.04, -0.0, 24.76], [-0.01, 0.01, 27.53], [-6.02, 1.14, 28.87], [-2.01, 3.49, 6.62], [-4.02, 2.33, 7.89], [-4.02, 2.32, 10.69], [0.0, 0.0, 11.96], [-4.02, 2.32, 15.06], [-2.01, 1.16, 16.33], [-2.01, 1.16, 19.12], [-4.02, 2.32, 20.39], [-2.01, 1.16, 23.49], [-4.02, 0.0, 24.77], [-6.02, 3.43, 27.53], [-2.01, 1.15, 28.87], [-4.02, 6.97, 6.62], [-6.03, 5.81, 7.89], [-6.03, 5.81, 10.69], [-2.01, 3.48, 11.96], [-6.03, 5.81, 15.06], [-4.02, 4.64, 16.33], [-4.02, 4.64, 19.12], [-6.03, 5.81, 20.39], [-4.02, 4.64, 23.49], [-6.03, 3.48, 24.75], [-6.05, -3.47, 27.54], [-4.01, 4.61, 28.79], [-6.03, -3.48, 6.62], [-8.04, -4.64, 7.89], [-8.04, -4.64, 10.69], [-6.03, 3.48, 11.96], [-8.04, -4.64, 15.06], [-8.04, 4.64, 16.33], [-8.04, 4.64, 19.12], [-8.04, -4.64, 20.39], [-8.04, 4.64, 23.49], [-0.01, 0.0, 24.75], [-1.98, 3.46, 27.54], [-8.03, 4.64, 28.77], [-8.04, 0.01, 6.62], [-2.01, 5.81, 7.89], [-2.01, 5.81, 10.69], [-6.03, -3.48, 11.96], [-2.01, 5.81, 15.06], [-8.04, -2.32, 16.33], [-8.04, -2.32, 19.12], [-2.01, 5.81, 20.39], [-8.04, -2.32, 23.49], [-2.01, 3.48, 24.76], [-4.0, 6.95, 27.53], [-8.05, -2.33, 28.86], [-8.04, -6.96, 6.62], [-2.01, -1.15, 7.89], [-2.01, -1.16, 10.69], [-8.04, 0.0, 11.96], [-2.01, -1.16, 15.06], [-2.01, 8.13, 16.33], [-2.01, 8.13, 19.12], [-2.01, -1.16, 20.39], [-2.01, 8.13, 23.49], [-4.02, 6.97, 24.75], [-4.02, -0.02, 27.57], [-1.99, 8.14, 28.8], [-2.41, 1.64, 44.62], [-5.2, 1.11, 43.91], [-2.36, 3.0, 42.38], [-1.86, 0.41, 42.38], [-7.87, -4.82, 42.16], [-5.84, 0.98, 40.34], [-2.93, 1.54, 40.37], [-7.9, -4.83, 38.92], [-1.87, 0.39, 38.18], [-2.37, 3.01, 38.18], [-4.38, 1.26, 37.44], [-1.35, 1.84, 36.01], [-6.41, -4.54, 35.98], [-4.45, 1.24, 34.19], [-2.4, 2.99, 33.96], [-1.91, 0.37, 33.96], [-6.27, -4.47, 31.97], [-1.05, 1.88, 32.21], [-7.44, 3.39, 44.62], [-2.18, 9.82, 43.91], [-7.39, 4.74, 42.38], [-6.89, 2.15, 42.38], [-4.85, 3.89, 42.16], [-2.83, 9.69, 40.34], [-7.96, 3.29, 40.37], [-4.88, 3.88, 38.92], [-6.9, 2.14, 38.18], [-7.4, 4.75, 38.18], [-9.41, 3.01, 37.44], [-6.35, 3.54, 35.96], [-3.42, 4.17, 35.99], [-9.45, 3.21, 34.25], [-7.32, 4.75, 33.95], [-7.08, 2.01, 33.97], [-4.03, 4.07, 32.44], [-6.74, 3.29, 31.87], [-3.42, 6.87, 44.62], [-6.2, 6.34, 43.91], [-3.37, 8.22, 42.38], [-2.87, 5.63, 42.38], [-8.87, 0.4, 42.16], [-6.85, 6.21, 40.34], [-3.93, 6.77, 40.37], [-8.91, 0.39, 38.92], [-2.87, 5.62, 38.18], [-3.38, 8.23, 38.18], [-5.39, 6.49, 37.44], [-2.34, 7.07, 36.05], [-7.47, 0.67, 36.12], [-5.33, 6.49, 34.3], [-3.22, 8.24, 33.96], [-2.74, 5.65, 33.95], [-8.86, 0.4, 33.05], [-3.33, 6.9, 31.64], [-6.43, -1.84, 44.62], [-1.17, 4.59, 43.91], [-6.39, -0.49, 42.38], [-5.89, -3.07, 42.38], [-3.85, -1.34, 42.16], [-1.82, 4.47, 40.34], [-6.95, -1.94, 40.37], [-3.88, -1.35, 38.92], [-5.89, -3.09, 38.18], [-6.39, -0.48, 38.18], [-8.4, -2.22, 37.44], [-5.36, -1.57, 35.99], [-2.41, -1.08, 36.0], [-8.36, -2.43, 34.25], [-6.6, -0.44, 33.97], [-5.8, -3.04, 33.97], [-3.05, -1.24, 32.48], [-5.86, -1.48, 31.81]], "largest_force_eV_per_A": 0.025}, "notes_on_the_results": {"warnings": ["The Fermi level has reached r²SCAN's own conduction band, whose carriers hold it back, so the barriers are less sure. The edges are read just behind the relaxed atoms.", "A negative barrier's size isn't reliable, since the edges were corrected after the charge had settled, and the k-mesh misses the band's extremum. It means that there is little or no barrier, and that the other is about the gap.", "The interface has rearranged, moving an atom of Sn in CoSn₂ by 2.0 Å. The work includes that, and another search could end elsewhere."]}, "run_times": ["structure search with the learned potential PET-MAD and D3 (156 atoms): 216 s on 16 vCPUs (AMD EPYC).", "r²SCAN+rVV10 potentials and edges of a bulk crystal in our DFT code (4 atoms): 8 s on 16 vCPUs (Intel Xeon).", "HSE06 band edges of a bulk crystal in our DFT code (4 atoms): 13 s on 16 vCPUs (AMD EPYC).", "r²SCAN+rVV10 relaxation of a slab in our DFT code, 7 runs (72 to 156 atoms): 39 to 532 s each on 16 vCPUs (AMD EPYC).", "r²SCAN+rVV10 single point of a slab in our DFT code, 3 runs (156 atoms): 354 to 479 s each on 60 vCPUs (AMD EPYC).", "r²SCAN+rVV10 single point of a slab in our DFT code, 4 runs (72 to 84 atoms): 48 to 132 s each on 16 vCPUs (AMD EPYC)."]}